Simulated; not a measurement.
{"material": "Pm-3m VIr₃(100) on I4/mcm Ba₃TiS₅(001)", "family": "metals on semiconductors and insulators", "design": {"substrate": "Ba3TiS5", "film": "VIr3", "fit": 1}, "method": "One abrupt interface between two stoichiometric slabs in vacuum, at 0 K, with the film strained to the substrate. Indices are on the axes of each space group's standard setting. Each crystal was relaxed beforehand in r²SCAN+rVV10 in VASP. The learned potential PET-MAD ranked its faces and endings, and with D3 chose the arrangement, and but for magnetic metals and some other magnets set the film's thinning and inner displacements and each slab's far face, which DFT holds as they are. r²SCAN+rVV10 in our DFT code (PAW, 480 eV, dipole correction) relaxed up to 6 Å on each side of the interface, and the same atoms of each slab alone, for up to three pairs of endings. The values are those of the pair with the highest work of separation less the cost of its two cuts, which is the potential's less what the bare slabs gain in DFT. Band edges are those of the unstrained bulk crystals in HSE06, plus any spin–orbit shift from r²SCAN in VASP, lined up by the atoms' potentials in each slab's middle, and followed to the interface along any field there.", "check_against_measurements": {"summary": "The barriers were compared with published measurements on 249 pairs, whatever face was measured and with a pair's two barriers related by its measured gap, and were 0.45 eV off for electrons and 0.53 for holes (root mean square), with the largest misses on wide gaps. Their differences between two substrates under one metal beat predicting none, though for electrons only narrowly without the gaps of over 5 eV, but those between two metals on one substrate didn't: they were 0.44 eV off against 0.38, though 70% of those measured at 0.2 eV or more had the right sign. The works were compared with those of 62 pairs, mostly from liquid drops on ceramics or glass and then raised by 28% (the median by which the solid metals' calculated surface energies exceed their liquids' measured surface tensions), and were 0.76 J/m² too high on average, most of all on nitrides, SiC and diamond, and their differences were worse than predicting none (1.04 against 0.54 J/m²). The dipole is unchecked. Where two metals' barriers were calculated to differ by 0.65 eV or more, the measured difference was typically a third of that, so a ranking of metals is the calculation's, and may not hold in real contacts. The 25 electron barriers that were calculated at 0.6 eV or less, with 1.5 eV or more for holes, were 0.5 eV too low on average. About a fifth of the library was added after this comparison: most of its magnets, ordered alloys and semimetals, every crystal of over 24 atoms, and those with Pr, Nd or a noble gas. Eleven electron barriers with those metals, seven of them Cr's, were then 0.77 eV off, or 0.43 without Cr on BN, which was 2.2 eV too low. Three more were stopped unfinished.", "properties": {"electron barrier": {"bar": "missed, with an error in a change of substrate of 0.63 eV, against a bar of 0.40 and 1.31 for predicting no change", "least_change_taken_as_resolved": "0.65 eV"}, "hole barrier": {"bar": "missed, with an error in a change of substrate of 0.80 eV, against a bar of 0.40 and 1.71 for predicting no change", "least_change_taken_as_resolved": "0.8 eV"}}, "failed": {"a barrier's change between two metals on one substrate": "an error of 0.44 eV, against a bar of 0.40 and 0.38 for predicting no change", "work of separation": "an error in a change of 1.04 J/m², against a bar of 0.45 and 0.54 for predicting no change"}}, "known_limit": "An outer plane is only partly filled on Ba₃TiS₅(001) (which keeps Ba₂S of a plane of Ba₄S₂). Such a face's bare levels may be far from a real surface's, and so may the line-up where the crystals hardly bond. Against measurements of liquid metals on crystals with a gap, this method's works of separation did worse than predicting no change. They are those of ideal, clean faces, and can be many times the measured ones, above all on diamond, SiC and nitrides. Our DFT code often warns that a k-mesh, which is shifted off Γ, lacks the crystal's symmetry. For 107 bulk crystals with that warning, the HSE06 gaps were within 0.1 eV of VASP's. Its effect on the slabs is untested.", "warnings": ["Nothing tests whether the two crystals would react, or whether this interface could be grown. Other faces, endings or oxygen contents can give very different values."], "caution": "Some of these results are doubtful; see the notes after them.", "substrate": {"formula": "Ba3TiS5", "space_group": "I4/mcm", "lattice_lengths_A": [8.427, 8.427, 13.868], "face": "(001)", "cells_in_the_ending": 1, "outer_planes_before_relaxing": "Ba₂S, S₄ at 2.1 Å", "hse06_gap_eV": 2.2, "r2scan_rvv10_gap_without_spin_orbit_coupling_eV": 1.65, "spin_orbit_coupling_included": true, "bare_ionisation_energy_eV": 5.64, "bare_electron_affinity_eV": 3.44}, "film": {"formula": "VIr3", "space_group": "Pm-3m", "lattice_lengths_A": [3.8, 3.8, 3.8], "face": "(100)", "cells_in_the_ending": 1, "outer_planes_before_relaxing": "VIr, Ir₂ at 1.9 Å", "note": "The lattice lengths are the unstrained crystal's, and the bare levels the strained film's.", "bare_work_function_eV": 5.27}, "fit": "5 cells of VIr₃(100) on 1 of Ba₃TiS₅(001), with [02-1] along [100], in 71.0 Å² and 134 atoms; the film is strained by −0.8% and −0.8% in the plane and +0.6% along its normal", "values": {"electron_barrier_eV": 0.72, "hole_barrier_eV": 1.49, "work_of_separation_J_per_m2": 1.66, "shortest_distance_across_A": 2.41, "interface_dipole_eV": 1.12}, "standard_errors": {"work_of_separation_J_per_m2": 0.01, "electron_barrier_eV": 0.14, "hole_barrier_eV": 0.14, "interface_dipole_eV": 0.19, "shortest_distance_across_A": 0.01}, "definitions": {"electron_barrier_eV": "The substrate's conduction edge less the Fermi level.", "hole_barrier_eV": "The Fermi level less the substrate's valence edge.", "work_of_separation_J_per_m2": "The energy to part the interface into two relaxed slabs, with the film still strained.", "shortest_distance_across_A": "The shortest distance between an atom of the substrate and one of the film.", "interface_dipole_eV": "How far joining raises the film's levels against the substrate's, from where a common vacuum level puts them.", "standard_errors": "Rough allowances for tied endings, a field in a slab, charge in r²SCAN's bands or a semimetal's gap on the k-mesh. They aren't statistical, and leave out the method's own error."}, "search": ["the learned potential PET-MAD, with D3's dispersion, relaxed 32 placings of 2 pairs of endings, and has a work of separation of 1.60 J/m² for this one", "Ba₃TiS₅ ends, before relaxing and in one cell of its face, in Ba₂S, S₄ at 2.1 Å", "VIr₃ ends, before relaxing and in one cell of its face, in VIr, Ir₂ at 1.9 Å"], "other_endings": ["in the same DFT with VIr₃ ending in Ir₂, VIr at 1.9 Å, which ranks 0.02 J/m² behind: electron barrier 1.00 eV, hole barrier 1.20 eV, dipole +0.74 eV and work of separation 1.64 J/m² (its joined cell's furthest atom, of S, moved 1.27 Å; less sure, for a rearranged joined cell and a rearranged bare slab)", "another pair of endings ties with the first, in this ranking or in the potential's alone, so its values could have come first"], "bonding": "shortest distance across 2.41 Å (Ir–S, the film's atom first); contacts within 1.17 times their covalent radii and 0.7 Å of both atoms' shortest: Ir–S 2.8 per nm² at 2.41–2.42 Å, V–S 2.8 per nm² at 2.50 Å, Ir–Ba 2.8 per nm² at 3.30–3.34 Å, V–Ba 2.8 per nm² at 3.65–3.73 Å", "structure": {"cell_A": [[8.427, 0.0, 0.0], [0.0, 8.427, 0.0], [0.0, 0.0, 50.4]], "symbols": "Ba Ba S S S S S Ba Ba Ti Ti S S S S Ba Ba Ba Ba S S S S S S Ba Ba Ti Ti S S S S Ba Ba Ba Ba S S S S S S Ba Ba Ti Ti S S S S Ba Ba S Ir Ir V Ir Ir Ir V Ir Ir Ir V Ir Ir Ir V Ir Ir Ir V Ir Ir Ir V Ir Ir Ir V Ir Ir Ir V Ir Ir Ir V Ir Ir Ir V Ir Ir Ir V Ir Ir Ir V Ir Ir Ir V Ir Ir Ir V Ir Ir Ir V Ir Ir Ir V Ir Ir Ir V Ir Ir Ir V Ir Ir Ir V Ir Ir Ir V Ir", "substrate_atoms": 54, "positions_from_the_learned_potential_A": [[3.47, 6.87, 6.92], [1.35, 3.05, 7.03], [3.98, 4.1, 6.64], [1.26, 5.57, 8.82], [2.66, 0.92, 8.78], [7.3, 2.8, 8.97], [5.56, 7.11, 9.03], [4.33, 4.19, 10.23], [8.39, 0.0, 10.52], [4.16, 8.4, 10.21], [0.04, 4.24, 10.21], [2.99, 7.15, 11.65], [1.36, 3.02, 11.57], [5.36, 1.31, 11.57], [7.19, 5.41, 11.64], [7.07, 2.85, 13.71], [1.36, 5.57, 13.71], [5.57, 7.07, 13.71], [2.85, 1.36, 13.71], [0.0, 0.0, 13.71], [4.21, 4.21, 13.71], [5.47, 1.26, 15.82], [7.17, 5.47, 15.82], [2.96, 7.17, 15.82], [1.26, 2.96, 15.82], [0.0, 0.0, 17.18], [4.21, 4.21, 17.18], [0.0, 4.21, 17.18], [4.21, 0.0, 17.18], [7.17, 2.96, 18.53], [5.47, 7.17, 18.53], [1.26, 5.47, 18.53], [2.96, 1.26, 18.53], [2.85, 7.07, 20.64], [5.57, 1.36, 20.64], [1.36, 2.85, 20.64], [7.07, 5.57, 20.64], [4.21, 4.21, 20.64], [0.0, 0.0, 20.64], [1.28, 5.45, 22.72], [2.95, 1.24, 22.71], [7.25, 2.97, 22.76], [5.39, 7.17, 22.76], [4.26, 4.19, 23.84], [8.38, 8.41, 23.83], [4.16, 0.02, 24.17], [0.06, 4.23, 24.19], [2.74, 7.35, 25.56], [1.47, 3.1, 25.57], [5.45, 1.39, 25.37], [7.21, 5.6, 25.4], [1.07, 5.58, 27.48], [3.25, 1.33, 27.51], [3.73, 4.28, 29.0], [2.04, 7.66, 43.76], [7.94, 0.07, 43.76], [1.2, 0.91, 42.02], [0.36, 6.82, 41.97], [2.04, 7.66, 40.04], [7.94, 0.07, 40.04], [1.2, 0.92, 38.15], [0.36, 6.82, 38.15], [2.04, 7.66, 36.23], [7.94, 0.07, 36.23], [1.2, 0.92, 34.39], [0.36, 6.81, 34.32], [2.04, 7.67, 32.42], [7.93, 0.07, 32.41], [1.2, 0.87, 30.6], [0.37, 6.83, 30.49], [3.73, 4.28, 43.76], [1.2, 5.13, 43.76], [2.89, 5.97, 42.02], [2.04, 3.44, 41.97], [3.73, 4.29, 40.04], [1.2, 5.13, 40.04], [2.88, 5.97, 38.15], [2.04, 3.44, 38.15], [3.73, 4.29, 36.23], [1.2, 5.13, 36.23], [2.89, 5.97, 34.38], [2.04, 3.45, 34.31], [3.72, 4.29, 32.39], [1.2, 5.13, 32.38], [2.87, 6.05, 30.58], [2.02, 3.43, 30.46], [7.1, 5.97, 43.76], [4.57, 6.82, 43.76], [6.26, 7.66, 42.02], [5.41, 5.13, 41.97], [7.1, 5.97, 40.04], [4.57, 6.82, 40.04], [6.25, 7.66, 38.15], [5.41, 5.13, 38.15], [7.1, 5.97, 36.23], [4.57, 6.82, 36.23], [6.26, 7.65, 34.4], [5.41, 5.13, 34.32], [7.09, 5.97, 32.37], [4.57, 6.8, 32.39], [6.27, 7.67, 30.57], [5.43, 5.13, 30.49], [0.36, 2.6, 43.76], [6.26, 3.44, 43.76], [7.94, 4.29, 42.02], [7.1, 1.76, 41.97], [0.36, 2.6, 40.04], [6.25, 3.44, 40.04], [7.94, 4.29, 38.15], [7.1, 1.76, 38.15], [0.36, 2.6, 36.23], [6.25, 3.44, 36.23], [7.95, 4.29, 34.38], [7.1, 1.76, 34.32], [0.36, 2.6, 32.36], [6.25, 3.44, 32.39], [7.94, 4.28, 30.62], [7.06, 1.75, 30.5], [5.41, 0.91, 43.76], [2.89, 1.76, 43.76], [4.57, 2.6, 42.02], [3.73, 0.07, 41.97], [5.41, 0.92, 40.04], [2.88, 1.76, 40.04], [4.57, 2.6, 38.15], [3.73, 0.07, 38.15], [5.41, 0.92, 36.23], [2.88, 1.76, 36.23], [4.57, 2.6, 34.38], [3.73, 0.07, 34.32], [5.42, 0.9, 32.42], [2.88, 1.77, 32.39], [4.62, 2.55, 30.59], [3.72, 0.08, 30.51]], "relaxed_positions_A": [[3.47, 6.87, 6.92], [1.35, 3.05, 7.03], [3.98, 4.1, 6.64], [1.26, 5.57, 8.82], [2.66, 0.92, 8.78], [7.3, 2.8, 8.97], [5.56, 7.11, 9.03], [4.33, 4.19, 10.23], [8.39, 0.0, 10.52], [4.16, 8.4, 10.21], [0.04, 4.24, 10.21], [2.99, 7.15, 11.65], [1.36, 3.02, 11.57], [5.36, 1.31, 11.57], [7.19, 5.41, 11.64], [7.07, 2.85, 13.71], [1.36, 5.57, 13.71], [5.57, 7.07, 13.71], [2.85, 1.36, 13.71], [0.0, 0.0, 13.71], [4.21, 4.21, 13.71], [5.47, 1.26, 15.82], [7.17, 5.47, 15.82], [2.96, 7.17, 15.82], [1.26, 2.96, 15.82], [0.0, 0.0, 17.18], [4.21, 4.21, 17.18], [0.0, 4.21, 17.18], [4.21, 0.0, 17.18], [7.17, 2.96, 18.53], [5.47, 7.17, 18.53], [1.26, 5.47, 18.53], [2.96, 1.26, 18.53], [2.85, 7.07, 20.64], [5.57, 1.36, 20.64], [1.36, 2.85, 20.64], [7.07, 5.57, 20.64], [4.21, 4.21, 20.64], [0.0, 0.0, 20.64], [1.28, 5.45, 22.72], [2.94, 1.24, 22.71], [7.25, 2.96, 22.74], [5.38, 7.16, 22.75], [4.26, 4.18, 23.85], [8.37, 8.4, 23.84], [4.14, 0.0, 24.16], [0.06, 4.22, 24.16], [2.7, 7.34, 25.56], [1.47, 3.1, 25.54], [5.45, 1.37, 25.34], [7.19, 5.59, 25.34], [0.96, 5.52, 27.52], [3.25, 1.32, 27.52], [3.74, 4.3, 29.02], [2.05, 7.66, 43.78], [7.95, 0.08, 43.78], [1.21, 0.92, 42.03], [0.37, 6.82, 41.98], [2.05, 7.66, 40.05], [7.95, 0.08, 40.05], [1.21, 0.92, 38.16], [0.37, 6.82, 38.16], [2.05, 7.66, 36.25], [7.95, 0.08, 36.25], [1.21, 0.92, 34.39], [0.37, 6.82, 34.34], [2.05, 7.67, 32.41], [7.95, 0.08, 32.41], [1.22, 0.89, 30.63], [0.36, 6.82, 30.53], [3.74, 4.29, 43.78], [1.21, 5.14, 43.78], [2.9, 5.98, 42.03], [2.05, 3.45, 41.98], [3.74, 4.29, 40.05], [1.21, 5.14, 40.05], [2.89, 5.98, 38.16], [2.05, 3.45, 38.16], [3.74, 4.29, 36.25], [1.21, 5.14, 36.25], [2.89, 5.98, 34.38], [2.05, 3.45, 34.34], [3.73, 4.3, 32.44], [1.21, 5.14, 32.4], [2.89, 6.04, 30.59], [2.03, 3.44, 30.51], [7.11, 5.97, 43.78], [4.58, 6.82, 43.78], [6.27, 7.66, 42.03], [5.42, 5.14, 41.98], [7.11, 5.98, 40.05], [4.58, 6.82, 40.05], [6.27, 7.66, 38.16], [5.42, 5.14, 38.16], [7.11, 5.98, 36.25], [4.58, 6.82, 36.25], [6.27, 7.66, 34.39], [5.43, 5.14, 34.34], [7.1, 5.98, 32.39], [4.57, 6.81, 32.4], [6.25, 7.67, 30.58], [5.43, 5.12, 30.53], [0.37, 2.6, 43.78], [6.27, 3.45, 43.78], [7.95, 4.29, 42.03], [7.11, 1.76, 41.98], [0.37, 2.61, 40.05], [6.26, 3.45, 40.05], [7.95, 4.29, 38.16], [7.11, 1.76, 38.16], [0.37, 2.61, 36.25], [6.27, 3.45, 36.25], [7.96, 4.3, 34.39], [7.1, 1.76, 34.35], [0.37, 2.61, 32.39], [6.26, 3.45, 32.4], [7.95, 4.29, 30.64], [7.11, 1.76, 30.54], [5.43, 0.92, 43.78], [2.9, 1.76, 43.78], [4.58, 2.61, 42.03], [3.74, 0.08, 41.98], [5.42, 0.92, 40.05], [2.89, 1.76, 40.05], [4.58, 2.61, 38.16], [3.74, 0.08, 38.16], [5.42, 0.92, 36.25], [2.89, 1.76, 36.25], [4.58, 2.61, 34.38], [3.74, 0.08, 34.34], [5.43, 0.91, 32.41], [2.9, 1.77, 32.41], [4.62, 2.58, 30.61], [3.74, 0.1, 30.55]], "largest_force_eV_per_A": 0.031}, "notes_on_the_results": {"warnings": ["The joined cell has rearranged, moving an atom of S in Ba₃TiS₅ by 1.5 Å, and another search could end elsewhere.", "Alone, the slab of Ba₃TiS₅ has rearranged, moving an atom of S by 2.0 Å. Its bare levels are that slab's, and the work is measured against it."]}, "run_times": ["structure search with the learned potential PET-MAD and D3 (134 atoms): 178 s on 16 vCPUs (Intel Xeon).", "r²SCAN+rVV10 potentials and edges of a bulk crystal in our DFT code (18 atoms): 9 s on 16 vCPUs (AMD EPYC).", "HSE06 band edges of a bulk crystal in our DFT code (18 atoms): 25 s on 16 vCPUs (Intel Xeon).", "r²SCAN+rVV10 relaxation of a slab in our DFT code, 5 runs (54 to 134 atoms): 42 to 405 s each on 16 vCPUs (AMD EPYC, Intel Xeon).", "r²SCAN+rVV10 single point of a slab in our DFT code, 2 runs (134 atoms): 134 to 187 s each on 60 vCPUs (AMD EPYC).", "r²SCAN+rVV10 single point of a slab in our DFT code, 3 runs (54 to 80 atoms): 101 to 398 s each on 16 vCPUs (AMD EPYC, Intel Xeon)."]}